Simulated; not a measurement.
{"formula": "Fr2VSe2S", "space_group": "C2/m", "property": "band gap", "method": {"name": "HSE06, without phonons or spin–orbit coupling, but for the values that name the coupling", "program": "dft", "known_error": "We have no test on such crystals, and in our tests on other compounds of early transition metals HSE06 was usually wider than the measured gap, mostly an edge of absorption, by 0.4 to 1.0 eV."}, "notes": ["HSE06's band edges were sought on its k-mesh, at points where the ground state's bands lie at or near their edges, and where its own levels pointed to a narrower gap. So a place that symmetry doesn't fix is usually taken from those bands, and is only rough.", "The change that spin–orbit coupling makes to the gap is from HSE06 made self-consistent with it.", "Coordinates of k are in the reciprocal axes of the conventional cell.", "The remaining notes are on the crystal's structure and ground state.", "Nearly all the compounds of Fr from which the hull is built are copies of like elements' compounds, so a missing competing phase is likelier than usual."], "structure": {"cell": {"a": 14.323, "b": 7.454, "c": 10.356, "beta": 126.57}, "sites": [["Fr", "4i", 0.0781, 0, 0.3466], ["Fr", "4i", 0.2837, 0, 0.1793], ["V", "4i", 0.4018, 0, 0.8448], ["Se", "4i", 0.2181, 0, 0.7764], ["Se", "4i", 0.3998, 0, 0.6233], ["S", "4g", 0, 0.2636, 0]], "relaxed_in": "r²SCAN+rVV10", "starting_structure": "a guess, made by putting other elements into another crystal's structure, with its cell estimated from like compounds, by learned potentials and a fit to DFT's volumes"}, "values": {"band_gap_eV": 2.09, "gap_type": "indirect", "valence_top_at": "zone-boundary point k = (0.5, 0.5, −0.5)", "conduction_bottom_at": "Γ", "least_direct_gap_eV": 2.17, "least_direct_gap_at": "near k = (0, 0.4, 0)", "band_gap_with_spin_orbit_eV": 2.08, "least_direct_gap_with_spin_orbit_eV": 2.16}, "ground_state": {"method": "r²SCAN+rVV10", "program": "dft", "energy_above_hull_meV_per_atom": 8, "band_gap_eV": 0.95, "band_gap_with_spin_orbit_eV": 0.95, "magnetic_order": "none"}, "run_times": {"this_property": ["HSE06 single point with band energies, 2 runs (12 atoms): 23 s (12 k-points, bands at 2 k-points) and 58 s (30 k-points, bands at 6 k-points) on 32 vCPUs (Intel Xeon).", "HSE06+SOC single point with band energies (12 atoms, 12 k-points, bands at 2 k-points): 21 min on 32 vCPUs (Intel Xeon).", "Together these used 12 vCPU-hours."]}}